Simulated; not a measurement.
{"material": "Im-3m V(110) on I-42d CuPN₂(110)", "family": "metals on semiconductors and insulators", "design": {"substrate": "CuPN2", "film": "V", "fit": 1}, "method": "One abrupt interface between two stoichiometric slabs in vacuum, at 0 K, with the film strained to the substrate. Indices are on the axes of each space group's standard setting. Each crystal was relaxed beforehand in r²SCAN+rVV10 in VASP. The learned potential PET-MAD ranked its faces and endings, and with D3 chose the arrangement, and but for magnetic metals and some other magnets set the film's thinning and inner displacements and each slab's far face, which DFT holds as they are. r²SCAN+rVV10 in our DFT code (PAW, 480 eV, dipole correction) relaxed up to 6 Å on each side of the interface, and the same atoms of each slab alone, for up to three pairs of endings. The values are those of the pair with the highest work of separation less the cost of its two cuts, which is the potential's less what the bare slabs gain in DFT. Band edges are those of the unstrained bulk crystals in HSE06, plus any spin–orbit shift from r²SCAN in VASP, lined up by the atoms' potentials in each slab's middle, and followed to the interface along any field there.", "check_against_measurements": {"summary": "The barriers were compared with published measurements on 249 pairs, whatever face was measured and with a pair's two barriers related by its measured gap, and were 0.45 eV off for electrons and 0.53 for holes (root mean square), with the largest misses on wide gaps. Their differences between two substrates under one metal beat predicting none, though for electrons only narrowly without the gaps of over 5 eV, but those between two metals on one substrate didn't: they were 0.44 eV off against 0.38, though 70% of those measured at 0.2 eV or more had the right sign. The works were compared with those of 62 pairs, mostly from liquid drops on ceramics or glass and then raised by 28% (the median by which the solid metals' calculated surface energies exceed their liquids' measured surface tensions), and were 0.76 J/m² too high on average, most of all on nitrides, SiC and diamond, and their differences were worse than predicting none (1.04 against 0.54 J/m²). The dipole is unchecked. Where two metals' barriers were calculated to differ by 0.65 eV or more, the measured difference was typically a third of that, so a ranking of metals is the calculation's, and may not hold in real contacts. The 25 electron barriers that were calculated at 0.6 eV or less, with 1.5 eV or more for holes, were 0.5 eV too low on average. About a fifth of the library was added after this comparison: most of its magnets, ordered alloys and semimetals, every crystal of over 24 atoms, and those with Pr, Nd or a noble gas. Eleven electron barriers with those metals, seven of them Cr's, were then 0.77 eV off, or 0.43 without Cr on BN, which was 2.2 eV too low. Three more were stopped unfinished.", "properties": {"electron barrier": {"bar": "missed, with an error in a change of substrate of 0.63 eV, against a bar of 0.40 and 1.31 for predicting no change", "least_change_taken_as_resolved": "0.65 eV"}, "hole barrier": {"bar": "missed, with an error in a change of substrate of 0.80 eV, against a bar of 0.40 and 1.71 for predicting no change", "least_change_taken_as_resolved": "0.8 eV"}}, "failed": {"a barrier's change between two metals on one substrate": "an error of 0.44 eV, against a bar of 0.40 and 0.38 for predicting no change", "work of separation": "an error in a change of 1.04 J/m², against a bar of 0.45 and 0.54 for predicting no change"}}, "known_limit": "Against measurements of liquid metals on crystals with a gap, this method's works of separation did worse than predicting no change. They are those of ideal, clean faces, and can be many times the measured ones, above all on diamond, SiC and nitrides. Our DFT code often warns that a k-mesh, which is shifted off Γ, lacks the crystal's symmetry. For 107 bulk crystals with that warning, the HSE06 gaps were within 0.1 eV of VASP's. Its effect on the slabs is untested.", "warnings": ["V is taken to have no magnetic order, and so has no spin here, whether or not r²SCAN would give it a moment.", "Nothing tests how far the two crystals would react in time, or whether this interface could be grown. Other faces, endings or oxygen contents can give very different values."], "substrate": {"formula": "CuPN2", "space_group": "I-42d", "lattice_lengths_A": [4.45, 4.45, 7.667], "face": "(110)", "cells_in_the_ending": 1, "outer_planes_before_relaxing": "CuPN, N at 0.5 Å, CuPN at 1.8 Å, N at 2.1 Å", "on_the_relaxed_bare_face": "each element's outermost atom lies at a depth of 0.0 Å for N, 0.2 Å for Cu and 0.9 Å for P", "hse06_gap_eV": 3.29, "r2scan_rvv10_gap_without_spin_orbit_coupling_eV": 2.12, "spin_orbit_coupling_included": true, "bare_ionisation_energy_eV": 6.49, "bare_electron_affinity_eV": 3.21}, "film": {"formula": "V", "space_group": "Im-3m", "lattice_lengths_A": [2.979, 2.979, 2.979], "face": "(110)", "cells_in_the_ending": 1, "outer_planes_before_relaxing": "V, V at 2.1 Å", "note": "The lattice lengths are the unstrained crystal's, and the bare levels the strained film's.", "bare_work_function_eV": 5.09}, "fit": "4 cells of V(110) on 1 of CuPN₂(110), with [1-11] along [1-11], in 24.1 Å² and 72 atoms; the film is strained by +0.5% and −4.3% in the plane and +3.2% along its normal", "values": {"electron_barrier_eV": 1.59, "hole_barrier_eV": 1.69, "work_of_separation_J_per_m2": 4.21, "shortest_distance_across_A": 1.99, "interface_dipole_eV": 0.29}, "standard_errors": {}, "definitions": {"electron_barrier_eV": "The substrate's conduction edge less the Fermi level.", "hole_barrier_eV": "The Fermi level less the substrate's valence edge.", "work_of_separation_J_per_m2": "The energy to part the interface into two relaxed slabs, with the film still strained.", "shortest_distance_across_A": "The shortest distance between an atom of the substrate and one of the film.", "interface_dipole_eV": "How far joining raises the film's levels against the substrate's, from where a common vacuum level puts them."}, "search": ["the learned potential PET-MAD, with D3's dispersion, relaxed 32 placings, and has a work of separation of 4.50 J/m² for this one", "CuPN₂ ends, before relaxing and in one cell of its face, in CuPN, N at 0.5 Å, CuPN at 1.8 Å, N at 2.1 Å"], "other_endings": [], "bonding": "shortest distance across 1.99 Å (V–N, the film's atom first); contacts within 1.17 times their covalent radii and 0.7 Å of both atoms' shortest: V–N 20.7 per nm² at 1.99–2.50 Å, V–Cu 16.6 per nm² at 2.33–2.91 Å, V–P 12.4 per nm² at 2.38–2.58 Å", "structure": {"cell_A": [[4.96, 0.0, 0.0], [-0.967, 4.864, 0.0], [0.0, 0.0, 44.8]], "symbols": "N Cu P N N Cu P N N Cu P N N Cu P N N Cu P N N Cu P N N Cu P N N Cu P N N Cu P N N Cu P N N Cu P N N Cu P N V V V V V V V V V V V V V V V V V V V V V V V V", "substrate_atoms": 48, "positions_from_the_learned_potential_A": [[1.18, 3.25, 7.26], [-0.23, 2.08, 7.56], [1.59, 4.46, 8.12], [4.01, 0.34, 8.03], [1.55, 0.5, 9.06], [2.03, 2.5, 9.07], [3.98, 4.86, 9.34], [3.9, 3.24, 9.6], [4.37, 0.81, 10.66], [1.51, 4.85, 10.88], [-0.48, 2.44, 10.9], [1.1, 2.83, 11.13], [3.57, 2.84, 12.22], [-0.97, 4.86, 12.45], [2.0, 2.43, 12.45], [1.91, 0.81, 12.72], [1.42, 3.25, 13.76], [-0.48, 2.43, 14.02], [1.51, 4.86, 14.02], [4.05, 0.4, 14.29], [1.57, 0.4, 15.33], [2.0, 2.43, 15.6], [-0.97, 4.86, 15.6], [3.9, 3.25, 15.86], [4.39, 0.81, 16.9], [1.51, 4.86, 17.17], [-0.48, 2.43, 17.17], [1.09, 2.83, 17.44], [3.57, 2.83, 18.48], [-0.97, 4.86, 18.74], [2.0, 2.43, 18.74], [1.91, 0.81, 19.01], [1.42, 3.25, 20.05], [-0.48, 2.45, 20.32], [2.49, 0.0, 20.32], [4.07, 0.42, 20.56], [1.6, 0.4, 21.64], [2.03, 2.41, 21.82], [0.02, 0.02, 21.87], [3.88, 3.27, 22.16], [4.38, 0.85, 23.16], [2.48, 0.01, 23.75], [-0.42, 2.47, 23.43], [1.16, 2.87, 23.58], [3.68, 2.87, 24.81], [4.9, 0.12, 24.93], [2.0, 2.62, 25.02], [1.93, 0.96, 25.38], [4.2, 0.37, 37.54], [3.34, 1.59, 35.5], [4.21, 0.37, 33.32], [3.35, 1.59, 31.17], [4.21, 0.36, 28.99], [3.47, 1.56, 26.78], [1.72, 0.37, 37.54], [0.86, 1.59, 35.5], [1.73, 0.37, 33.32], [0.87, 1.58, 31.15], [1.74, 0.35, 28.98], [0.92, 1.56, 26.95], [2.48, 2.8, 37.54], [1.62, 4.02, 35.5], [2.48, 2.8, 33.32], [1.62, 4.02, 31.15], [2.5, 2.78, 28.99], [1.6, 4.12, 26.76], [0.0, 2.8, 37.54], [4.1, 4.02, 35.5], [0.0, 2.8, 33.32], [4.09, 4.01, 31.16], [0.01, 2.81, 29.02], [4.1, 3.85, 26.96]], "relaxed_positions_A": [[1.18, 3.25, 7.26], [-0.23, 2.08, 7.56], [1.59, 4.46, 8.12], [4.01, 0.34, 8.03], [1.55, 0.5, 9.06], [2.03, 2.5, 9.07], [3.98, 4.86, 9.34], [3.9, 3.24, 9.6], [4.37, 0.81, 10.66], [1.51, 4.85, 10.88], [-0.48, 2.44, 10.9], [1.1, 2.83, 11.13], [3.57, 2.84, 12.22], [-0.97, 4.86, 12.45], [2.0, 2.43, 12.45], [1.91, 0.81, 12.72], [1.42, 3.25, 13.76], [-0.48, 2.43, 14.02], [1.51, 4.86, 14.02], [4.05, 0.4, 14.29], [1.57, 0.4, 15.33], [2.0, 2.43, 15.6], [-0.97, 4.86, 15.6], [3.9, 3.25, 15.86], [4.39, 0.81, 16.9], [1.51, 4.86, 17.17], [-0.48, 2.43, 17.17], [1.09, 2.83, 17.44], [3.57, 2.83, 18.48], [-0.97, 4.86, 18.74], [2.0, 2.43, 18.74], [1.91, 0.81, 19.01], [1.42, 3.25, 20.05], [-0.49, 2.45, 20.32], [2.48, 0.0, 20.32], [4.06, 0.42, 20.57], [1.59, 0.4, 21.65], [2.01, 2.41, 21.84], [0.01, 0.02, 21.88], [3.88, 3.27, 22.16], [4.38, 0.84, 23.18], [2.41, 0.04, 23.67], [-0.45, 2.47, 23.44], [1.13, 2.87, 23.61], [3.64, 2.88, 24.81], [4.76, 0.12, 25.03], [1.98, 2.57, 25.04], [1.98, 0.91, 25.42], [4.25, 0.34, 37.65], [3.39, 1.55, 35.62], [4.26, 0.34, 33.43], [3.39, 1.54, 31.25], [4.27, 0.33, 29.06], [3.49, 1.57, 26.88], [1.77, 0.34, 37.65], [0.91, 1.55, 35.62], [1.78, 0.34, 33.43], [0.92, 1.58, 31.22], [1.8, 0.34, 29.04], [0.94, 1.56, 26.99], [2.53, 2.77, 37.65], [1.67, 3.99, 35.62], [2.53, 2.77, 33.43], [1.67, 3.99, 31.24], [2.54, 2.77, 29.08], [1.65, 4.12, 26.8], [0.05, 2.77, 37.65], [4.15, 3.99, 35.62], [0.05, 2.77, 33.43], [4.13, 3.98, 31.22], [0.05, 2.77, 29.09], [4.16, 3.87, 27.05]], "largest_force_eV_per_A": 0.039}, "run_times": ["structure search with the learned potential PET-MAD and D3 (72 atoms): 202 s on 16 vCPUs (AMD EPYC).", "r²SCAN+rVV10 potentials and edges of a bulk crystal in our DFT code (8 atoms): 6 s on 16 vCPUs (AMD EPYC).", "HSE06 band edges of a bulk crystal in our DFT code (8 atoms): 8 s on 16 vCPUs (AMD EPYC).", "r²SCAN+rVV10 relaxation of a slab in our DFT code, 3 runs (24 to 72 atoms): 87 to 692 s each on 16 vCPUs (Intel Xeon).", "r²SCAN+rVV10 single point of a slab in our DFT code, 3 runs (24 to 72 atoms): 98 to 253 s each on 16 vCPUs (Intel Xeon)."]}